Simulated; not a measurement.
{"formula": "La10Sn3As3", "space_group": "P-62m", "property": "orbital make-up of the electronic states", "method": {"name": "r²SCAN, with Löwdin's projections of the states", "program": "our DFT code", "known_error": "In our tests on 61 crystals, our DFT code and VASP agreed within 0.05 eV on a centre and 1 point on a share nine times in ten, but another choice of orbitals often changes a share by 10 to 60% of itself, and typically moves a centre by 0.1 eV, or by 0.3 for an early metal's d and 0.7 for a metal's p."}, "notes": ["Our DFT code projects the states on free atoms' orbitals, made orthogonal by Löwdin's method, and our own script averages over energy, so counts and shares are approximate.", "A shell's centre is the mean energy of the middle 80% of its filled states, over all its element's atoms, and its marks are the means around their 10% and 90% points. Its count includes its share of the bonds, so a formally empty shell has one too.", "Energies are from the Fermi level, and states are counted down to −12 eV, or −17 for La 5d, Sn 5s, Sn 5p, As 4s and As 4p. A shell may have gaps between its marks, so its centre is a mean and needn't be a level. Weight in a distant band can pull a mark far out, and the centre too.", "Densities of states are of both spins, and are converged to about 5%, except beside narrow peaks and in dips. Those at the Fermi level are averaged over about 0.1 eV, so beside a steep edge they take in its tail.", "The rest of the states lies in shells that aren't named, such as most elements' outer s, or in no orbital, as between the atoms. Most metals' empty p shells aren't projected on, so their neighbours' counts and shares take in part of that weight.", "The d shell of La is wide enough to take in part of the neighbours' states, so its weight in the filled states and at the Fermi level can be too high.", "The f shell of La is empty in the free atom, so its count is mixed in from other states, and its weight in the filled states and at the Fermi level depends much on the projection.", "These states are calculated without spin–orbit coupling, which would split Sn 5p."], "caution": "The crystal's structure or ground state is in some doubt; see the notes after the results.", "structure": {"cell": {"a": 9.319, "c": 6.742}, "sites": [["La", "3f", 0.2545, 0, 0], ["La", "3g", 0.7504, 0, 0.5], ["La", "4h", "1/3", "2/3", 0.272], ["Sn", "3f", 0.6116, 0, 0], ["As", "3g", 0.3763, 0, 0.5]], "relaxed_in": "r²SCAN", "starting_structure": "a guess, made by putting other elements into a known structure and scaling its cell"}, "values": {"filled_shells": {"La 5d": {"electrons_per_atom": 2.1, "centre_eV": -1.64, "lower_mark_eV": null, "upper_mark_eV": -0.2}, "La 4f": {"electrons_per_atom": 0.1, "centre_eV": -1.43, "lower_mark_eV": -3.7, "upper_mark_eV": -0.2}, "Sn 5s": {"electrons_per_atom": 1.3, "centre_eV": -7.11, "lower_mark_eV": -7.4, "upper_mark_eV": -6.3}, "Sn 5p": {"electrons_per_atom": 2.9, "centre_eV": -1.69, "lower_mark_eV": -3.0, "upper_mark_eV": -0.9}, "As 4s": {"electrons_per_atom": 1.5, "centre_eV": -10.57, "lower_mark_eV": -10.8, "upper_mark_eV": -10.2}, "As 4p": {"electrons_per_atom": 3.7, "centre_eV": -2.7, "lower_mark_eV": -3.4, "upper_mark_eV": -1.5}}, "states_at_the_fermi_level_per_eV_per_atom": 0.77, "mean_states_per_eV_per_atom_in_ranges_from_the_fermi_level": {"−1.5 to 0 eV": 0.74, "−0.3 to 0 eV": 0.76, "0 to 0.3 eV": 1.03, "0 to 1.5 eV": 1.17}, "shares_at_the_fermi_level_percent": {"La 5d": 79, "La 4f": 7, "Sn 5p": 5, "As 4p": 2, "the rest": 6}, "states_at_the_fermi_level_per_eV_per_atom_of_its_element": {"La 5d": 0.97, "La 4f": 0.086, "Sn 5s": 0.013, "Sn 5p": 0.22, "As 4s": 0.008, "As 4p": 0.062}}, "ground_state": {"method": "r²SCAN", "program": "our DFT code", "energy_above_hull_meV_per_atom": 78, "magnetic_order": "ferromagnetic", "kind_of_order_is_decided_in_this_method": false}, "notes_on_the_results": {"notes": ["Part of La 5d lies far down, among the s bands, which pull its lower mark down to −5.4 eV, so that isn't given as a value.", "Within 1.5 eV of the Fermi level the density of states, per eV and atom and averaged over about 0.1 eV, is highest (2.38) at the upper end of that range. Within 1.5 eV of the Fermi level it is lowest (0.14) at −0.85 eV.", "The remaining notes are on the crystal's structure and ground state.", "The magnetic order is undecided, since the lowest states are too close to rank with confidence. DFT often gives a metal weak moments that the real one lacks, so this one's may not be real."]}, "run_times": {"this_property": ["Our DFT code, r²SCAN single point with density of states, 2 runs (16 atoms, 640-point k-mesh for the density of states, spin-polarised): 2.6 min (150 k-points) and 3.6 min (392 k-points) on 16 vCPUs (AMD EPYC)."]}}